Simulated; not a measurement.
{"material": "Pm-3m ScAl₃(100) on I-42d AgAlS₂(101)", "family": "metals on semiconductors and insulators", "design": {"substrate": "AgAlS2", "film": "ScAl3", "fit": 1}, "method": "One abrupt interface between two stoichiometric slabs in vacuum, at 0 K, with the film strained to the substrate. Indices are on the axes of each space group's standard setting. Each crystal was relaxed beforehand in r²SCAN+rVV10 in VASP. The learned potential PET-MAD ranked its faces and endings, and with D3 chose the arrangement, and but for magnetic metals and some other magnets set the film's thinning and inner displacements and each slab's far face, which DFT holds as they are. r²SCAN+rVV10 in our DFT code (PAW, 480 eV, dipole correction) relaxed up to 6 Å on each side of the interface, and the same atoms of each slab alone, for up to three pairs of endings. The values are those of the pair with the highest work of separation less the cost of its two cuts, which is the potential's less what the bare slabs gain in DFT. Band edges are those of the unstrained bulk crystals in HSE06, plus any spin–orbit shift from r²SCAN in VASP, lined up by the atoms' potentials in each slab's middle, and followed to the interface along any field there.", "check_against_measurements": {"summary": "The barriers were compared with published measurements on 249 pairs, whatever face was measured and with a pair's two barriers related by its measured gap, and were 0.45 eV off for electrons and 0.53 for holes (root mean square), with the largest misses on wide gaps. Their differences between two substrates under one metal beat predicting none, though for electrons only narrowly without the gaps of over 5 eV, but those between two metals on one substrate didn't: they were 0.44 eV off against 0.38, though 70% of those measured at 0.2 eV or more had the right sign. The works were compared with those of 62 pairs, mostly from liquid drops on ceramics or glass and then raised by 28% (the median by which the solid metals' calculated surface energies exceed their liquids' measured surface tensions), and were 0.76 J/m² too high on average, most of all on nitrides, SiC and diamond, and their differences were worse than predicting none (1.04 against 0.54 J/m²). The dipole is unchecked. Where two metals' barriers were calculated to differ by 0.65 eV or more, the measured difference was typically a third of that, so a ranking of metals is the calculation's, and may not hold in real contacts. The 25 electron barriers that were calculated at 0.6 eV or less, with 1.5 eV or more for holes, were 0.5 eV too low on average. About a fifth of the library was added after this comparison: most of its magnets, ordered alloys and semimetals, every crystal of over 24 atoms, and those with Pr, Nd or a noble gas. Eleven electron barriers with those metals, seven of them Cr's, were then 0.77 eV off, or 0.43 without Cr on BN, which was 2.2 eV too low. Three more were stopped unfinished.", "properties": {"electron barrier": {"bar": "missed, with an error in a change of substrate of 0.63 eV, against a bar of 0.40 and 1.31 for predicting no change", "least_change_taken_as_resolved": "0.65 eV"}, "hole barrier": {"bar": "missed, with an error in a change of substrate of 0.80 eV, against a bar of 0.40 and 1.71 for predicting no change", "least_change_taken_as_resolved": "0.8 eV"}}, "failed": {"a barrier's change between two metals on one substrate": "an error of 0.44 eV, against a bar of 0.40 and 0.38 for predicting no change", "work of separation": "an error in a change of 1.04 J/m², against a bar of 0.45 and 0.54 for predicting no change"}}, "known_limit": "Against measurements of liquid metals on crystals with a gap, this method's works of separation did worse than predicting no change. They are those of ideal, clean faces, and can be many times the measured ones, above all on diamond, SiC and nitrides. Our DFT code often warns that a k-mesh, which is shifted off Γ, lacks the crystal's symmetry. For 107 bulk crystals with that warning, the HSE06 gaps were within 0.1 eV of VASP's. Its effect on the slabs is untested.", "warnings": ["Nothing tests how far the two crystals would react in time, or whether this interface could be grown. Other faces, endings or oxygen contents can give very different values."], "substrate": {"formula": "AgAlS2", "space_group": "I-42d", "lattice_lengths_A": [5.707, 5.707, 10.278], "face": "(101)", "cells_in_the_ending": 1, "outer_planes_before_relaxing": "Ag, S at 0.6 Å, Ag at 1.2 Å, S at 2.1 Å", "on_the_relaxed_bare_face": "each element's outermost atom lies at a depth of 0.0 Å for S, 0.4 Å for Ag and 2.0 Å for Al", "hse06_gap_eV": 3.19, "r2scan_rvv10_gap_without_spin_orbit_coupling_eV": 2.51, "spin_orbit_coupling_included": true, "bare_ionisation_energy_eV": 6.64, "bare_electron_affinity_eV": 3.44}, "film": {"formula": "ScAl3", "space_group": "Pm-3m", "lattice_lengths_A": [4.079, 4.079, 4.079], "face": "(100)", "cells_in_the_ending": 1, "outer_planes_before_relaxing": "Al₂, ScAl at 2.0 Å", "on_the_relaxed_bare_face": "each element's outermost atom lies at a depth of 0.0 Å for Al and 2.1 Å for Sc", "note": "The lattice lengths are the unstrained crystal's, and the bare levels the strained film's.", "bare_work_function_eV": 4.46}, "fit": "4 cells of ScAl₃(100) on 2 of AgAlS₂(101), with [011] along [010], in 67.1 Å² and 112 atoms; the film is strained by +1.9% and −1.1% in the plane and −0.1% along its normal", "values": {"electron_barrier_eV": 1.34, "hole_barrier_eV": 1.86, "work_of_separation_J_per_m2": 1.58, "shortest_distance_across_A": 2.31, "interface_dipole_eV": -0.32}, "standard_errors": {"work_of_separation_J_per_m2": 0.04, "electron_barrier_eV": 0.11, "hole_barrier_eV": 0.11, "interface_dipole_eV": 0.22, "shortest_distance_across_A": 0.09}, "definitions": {"electron_barrier_eV": "The substrate's conduction edge less the Fermi level.", "hole_barrier_eV": "The Fermi level less the substrate's valence edge.", "work_of_separation_J_per_m2": "The energy to part the interface into two relaxed slabs, with the film still strained.", "shortest_distance_across_A": "The shortest distance between an atom of the substrate and one of the film.", "interface_dipole_eV": "How far joining raises the film's levels against the substrate's, from where a common vacuum level puts them.", "standard_errors": "Rough allowances for tied endings, a field in a slab, charge in r²SCAN's bands or a semimetal's gap on the k-mesh. They aren't statistical, and leave out the method's own error."}, "search": ["the learned potential PET-MAD, with D3's dispersion, relaxed 32 placings of 4 pairs of endings, and has a work of separation of 1.63 J/m² for this one", "AgAlS₂ ends, before relaxing and in one cell of its face, in Ag, S at 0.6 Å, Ag at 1.2 Å, S at 2.1 Å", "ScAl₃ ends, before relaxing and in one cell of its face, in Al₂, ScAl at 2.0 Å"], "other_endings": ["in the same DFT with ScAl₃ ending in ScAl, Al₂ at 2.0 Å, which ranks 0.04 J/m² behind: electron barrier 1.11 eV, hole barrier 2.08 eV, dipole −0.76 eV and work of separation 1.51 J/m², with a bare work function of 3.79 eV for ScAl₃ and Sc–S nearest across (its joined cell's furthest atom, of Ag, moved 1.30 Å; less sure, for a rearranged joined cell)", "in the same DFT with AgAlS₂ ending in S, Al at 0.4 Å, S at 1.0 Å, Al at 1.7 Å and ScAl₃ ending in ScAl, Al₂ at 2.0 Å, which ranks 0.48 J/m² behind: electron barrier 0.86 eV, hole barrier 2.33 eV, dipole −0.85 eV and work of separation 1.07 J/m², with a bare ionisation energy of 6.98 eV for AgAlS₂, a bare work function of 3.79 eV for ScAl₃ and Sc–S nearest across (its joined cell's furthest atom, of Al, moved 0.44 Å)", "another pair of endings ties with the first, in this ranking or in the potential's alone, so its values could have come first"], "bonding": "shortest distance across 2.31 Å (Al–S, the film's atom first); contacts within 1.17 times their covalent radii and 0.7 Å of both atoms' shortest: Al–S 3.0 per nm² at 2.31–2.35 Å, Al–Ag 19.4 per nm² at 2.53–3.00 Å", "structure": {"cell_A": [[5.708, 0.0, 0.0], [0.0, 11.756, 0.0], [0.0, 0.0, 44.8]], "symbols": "S Al S Al S Ag S Ag S Al S Al S Ag S Ag S Al S Al S Ag S Ag S Al S Al S Ag S Ag S Al S Al S Ag S Ag S Al S Al S Ag S Ag S Al S Al S Ag S Ag S Al S Al S Ag S Ag Sc Al Al Al Sc Al Al Al Sc Al Al Al Sc Al Al Al Sc Al Al Al Sc Al Al Al Sc Al Al Al Sc Al Al Al Sc Al Al Al Sc Al Al Al Sc Al Al Al Sc Al Al Al", "substrate_atoms": 64, "positions_from_the_learned_potential_A": [[4.21, 0.35, 7.02], [3.22, 1.97, 8.04], [4.09, 3.97, 7.83], [2.83, 5.67, 8.58], [1.32, 1.6, 9.1], [5.57, 3.59, 9.84], [1.69, 5.25, 10.5], [2.86, 1.19, 11.08], [4.28, 3.14, 11.97], [2.85, 4.83, 12.38], [1.18, 0.77, 13.0], [0.0, 2.58, 13.62], [1.43, 4.28, 14.03], [2.85, 0.34, 14.87], [4.53, 2.15, 15.5], [2.85, 3.97, 16.12], [1.43, 0.03, 16.96], [0.0, 1.72, 17.37], [1.18, 3.54, 17.99], [0.0, 5.35, 18.61], [4.28, 1.17, 19.02], [2.85, 3.11, 19.86], [4.53, 4.92, 20.49], [5.58, 0.73, 21.16], [1.38, 2.7, 21.85], [5.71, 4.42, 22.33], [4.03, 0.28, 23.13], [2.82, 2.15, 23.5], [4.2, 3.88, 23.92], [5.24, 11.73, 25.49], [1.48, 1.73, 25.23], [5.59, 3.63, 26.09], [1.36, 6.23, 7.02], [0.36, 7.85, 8.04], [1.23, 9.85, 7.83], [5.68, 11.55, 8.58], [4.17, 7.48, 9.1], [2.72, 9.46, 9.84], [4.54, 11.13, 10.5], [0.01, 7.07, 11.08], [1.43, 9.01, 11.97], [0.0, 10.71, 12.38], [4.03, 6.64, 13.0], [2.85, 8.46, 13.62], [4.28, 10.15, 14.03], [0.0, 6.21, 14.87], [1.68, 8.03, 15.5], [5.71, 9.85, 16.12], [4.28, 5.91, 16.96], [2.85, 7.6, 17.37], [4.03, 9.42, 17.99], [2.85, 11.23, 18.61], [1.43, 7.05, 19.02], [0.0, 8.99, 19.86], [1.68, 10.8, 20.49], [2.74, 6.63, 21.15], [4.22, 8.57, 21.9], [2.8, 10.28, 22.36], [1.18, 6.19, 23.1], [5.61, 8.02, 23.59], [1.2, 9.84, 23.91], [2.44, 5.38, 25.24], [4.31, 7.42, 25.34], [2.73, 9.46, 25.85], [5.62, 3.53, 37.75], [2.77, 3.53, 37.78], [1.35, 2.06, 35.75], [1.35, 5.0, 35.75], [5.62, 3.53, 33.68], [2.77, 3.53, 33.69], [1.33, 2.08, 31.61], [1.35, 4.96, 31.62], [5.62, 3.51, 29.49], [2.77, 3.54, 29.47], [1.45, 1.87, 27.53], [1.32, 5.23, 27.52], [5.62, 9.41, 37.75], [2.77, 9.41, 37.78], [1.35, 7.94, 35.75], [1.35, 10.88, 35.75], [5.62, 9.4, 33.68], [2.77, 9.4, 33.69], [1.34, 7.91, 31.68], [1.35, 10.88, 31.68], [5.61, 9.4, 29.73], [2.76, 9.42, 29.67], [1.4, 8.03, 27.7], [1.26, 10.79, 27.58], [2.77, 6.47, 37.75], [5.63, 6.47, 37.78], [4.2, 5.0, 35.75], [4.2, 7.94, 35.75], [2.77, 6.47, 33.68], [5.63, 6.47, 33.69], [4.21, 4.97, 31.62], [4.19, 7.94, 31.67], [2.8, 6.49, 29.67], [5.64, 6.47, 29.58], [4.04, 5.14, 27.49], [4.26, 8.01, 27.61], [2.77, 0.59, 37.75], [5.63, 0.59, 37.78], [4.2, 10.88, 35.75], [4.2, 2.06, 35.75], [2.77, 0.59, 33.68], [5.63, 0.59, 33.69], [4.2, 10.9, 31.68], [4.2, 2.09, 31.63], [2.75, 0.58, 29.65], [5.6, 0.56, 29.62], [4.14, 10.81, 27.6], [4.25, 1.78, 27.53]], "relaxed_positions_A": [[4.21, 0.35, 7.02], [3.22, 1.97, 8.04], [4.09, 3.97, 7.83], [2.83, 5.67, 8.58], [1.32, 1.6, 9.1], [5.57, 3.59, 9.84], [1.69, 5.25, 10.5], [2.86, 1.19, 11.08], [4.28, 3.14, 11.97], [2.85, 4.83, 12.38], [1.18, 0.77, 13.0], [0.0, 2.58, 13.62], [1.43, 4.28, 14.03], [2.85, 0.34, 14.87], [4.53, 2.15, 15.5], [2.85, 3.97, 16.12], [1.43, 0.03, 16.96], [0.0, 1.72, 17.37], [1.18, 3.54, 17.99], [0.0, 5.35, 18.61], [4.28, 1.17, 19.02], [2.85, 3.11, 19.86], [4.53, 4.92, 20.49], [5.57, 0.73, 21.18], [1.39, 2.69, 21.86], [5.71, 4.41, 22.33], [4.03, 0.27, 23.13], [2.82, 2.14, 23.52], [4.2, 3.87, 23.93], [5.25, 11.7, 25.5], [1.47, 1.7, 25.25], [5.61, 3.63, 26.09], [1.36, 6.23, 7.02], [0.36, 7.85, 8.04], [1.23, 9.85, 7.83], [5.68, 11.55, 8.58], [4.17, 7.48, 9.1], [2.72, 9.46, 9.84], [4.54, 11.13, 10.5], [0.01, 7.07, 11.08], [1.43, 9.01, 11.97], [0.0, 10.71, 12.38], [4.03, 6.64, 13.0], [2.85, 8.46, 13.62], [4.28, 10.15, 14.03], [0.0, 6.21, 14.87], [1.68, 8.03, 15.5], [5.71, 9.85, 16.12], [4.28, 5.91, 16.96], [2.85, 7.6, 17.37], [4.03, 9.42, 17.99], [2.85, 11.23, 18.61], [1.43, 7.05, 19.02], [0.0, 8.99, 19.86], [1.68, 10.8, 20.49], [2.73, 6.62, 21.16], [4.21, 8.56, 21.9], [2.8, 10.27, 22.36], [1.18, 6.18, 23.1], [5.61, 8.0, 23.58], [1.19, 9.83, 23.89], [2.44, 5.38, 25.28], [4.31, 7.42, 25.34], [2.72, 9.46, 25.85], [5.61, 3.53, 37.79], [2.76, 3.53, 37.81], [1.34, 2.06, 35.78], [1.34, 5.0, 35.78], [5.61, 3.53, 33.72], [2.76, 3.53, 33.72], [1.33, 2.07, 31.65], [1.34, 4.98, 31.66], [5.63, 3.52, 29.52], [2.77, 3.54, 29.52], [1.47, 1.91, 27.55], [1.36, 5.2, 27.56], [5.61, 9.41, 37.79], [2.76, 9.41, 37.81], [1.34, 7.94, 35.78], [1.34, 10.88, 35.78], [5.61, 9.41, 33.72], [2.76, 9.41, 33.72], [1.33, 7.93, 31.7], [1.33, 10.88, 31.7], [5.59, 9.41, 29.72], [2.75, 9.42, 29.7], [1.4, 8.04, 27.74], [1.27, 10.79, 27.62], [2.76, 6.47, 37.79], [5.62, 6.47, 37.81], [4.19, 5.0, 35.78], [4.19, 7.94, 35.78], [2.76, 6.47, 33.72], [5.62, 6.47, 33.72], [4.21, 4.98, 31.65], [4.19, 7.94, 31.7], [2.8, 6.49, 29.68], [5.63, 6.48, 29.57], [4.04, 5.05, 27.55], [4.23, 8.02, 27.61], [2.76, 0.59, 37.79], [5.62, 0.59, 37.81], [4.19, 10.88, 35.78], [4.19, 2.06, 35.78], [2.76, 0.59, 33.72], [5.62, 0.59, 33.72], [4.19, 10.89, 31.71], [4.19, 2.08, 31.66], [2.75, 0.57, 29.67], [5.61, 0.56, 29.63], [4.13, 10.84, 27.63], [4.24, 1.84, 27.59]], "largest_force_eV_per_A": 0.015}, "run_times": ["structure search with the learned potential PET-MAD and D3 (112 atoms): 263 s on 16 vCPUs (AMD EPYC).", "r²SCAN+rVV10 potentials and edges of a bulk crystal in our DFT code (8 atoms): 5 s on 16 vCPUs (AMD EPYC).", "HSE06 band edges of a bulk crystal in our DFT code (8 atoms): 9 s on 16 vCPUs (AMD EPYC).", "r²SCAN+rVV10 relaxation of a slab in our DFT code, 7 runs (48 to 112 atoms): 24 to 567 s each on 16 vCPUs (AMD EPYC, Intel Xeon).", "r²SCAN+rVV10 single point of a slab in our DFT code, 7 runs (48 to 112 atoms): 47 to 318 s each on 16 vCPUs (Intel Xeon)."]}